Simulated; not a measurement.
{"property": "binding of a point defect to a dislocation", "host": "Cu", "host_structure": "fcc", "dislocation": "1/2⟨110⟩ 60° dislocation", "burgers_vector": "1/2⟨110⟩, 2.52 Å long", "line": "⟨110⟩", "glide_plane": "{111}", "defect": "Bi in place of Cu", "series": ["Substitutes for Cu, and its vacancy, at the 1/2⟨110⟩ 60° dislocation in Cu, by defect", "Bi in place of Cu at the dislocations of Cu, by dislocation", "Substitutional Bi at the 1/2⟨110⟩ 60° dislocation in fcc elements, by host"], "definition": "The defect's energy in the perfect crystal less that at its best place found at the core, each over the same cell without it, so that a positive value means attraction. The defect is defined by the atoms added and removed, and may take any shape.", "cell": "A periodic cell of 630 atoms, 7.6 Å long along the line, has two straight dislocations of opposite sign. Each lies 22 Å from the nearest other, and the cell was strained to cancel its mean normal stresses across the line, which leaves shear stresses of up to 0.9 GPa. Like dislocations repeat every 38 Å on a glide plane, which makes a split or spread core narrower than a lone one. One dislocation takes the defect.", "method": "Plane-wave PAW DFT in our DFT code, at 0 K, with no vibrations or spin–orbit coupling. Every run has a cutoff of 330 eV (the middle of its fade, and below the program's default for many elements), with our DFT code's larger frozen core for Cu, and Gaussian smearing of 0.25 eV. PBEsol relaxed the structures, at its own lattice. The values in r²SCAN and RPBE are single points on those, scaled to each one's own volume. Each supercell's energy follows our DFT code's search for lower electronic states, magnetic ones included. The reference is a perfect supercell of 243 atoms with the same length along the line. Forces are under 0.02 eV/Å, with the atoms over 10 Å across the line from the defect held, on a 1×1×2 k-mesh that is shifted by a quarter step. Half-shifted meshes of 2×3×8 and 3×3×8 in the two cells, run from the same moments with no new search, change PBEsol's binding by -0.11 eV, which is added to each method's value. They also decide between places within 0.08 eV.", "search": "At the core the learned potential PET-MAD made 42 relaxations, from unlike sites and from random leaps. DFT relaxed 4 structures: the lowest of those and some sites picked for their strain or bonding. The perfect crystal was searched likewise, with 1 in DFT.", "known_errors": "This kind of calculation narrowly missed its check against measurements. r²SCAN gave 9 of 13 bindings within a factor of 1.5 (median error 18%), while H in Al, N in Fe, O in Ta and Ag in Al were 36 to 70% too weak. Differences between like cases had 13 of 16 signs right, but a median error of 53%, where 50% was allowed. That covers only the hosts Al, Fe, Ni, Cu, Ag, Ta and W. In a test with embedded-atom potentials, this cell bound a vacancy 15% more strongly in Al and 26% more strongly in Cu than a cell over twice as wide. In 5 DFT repeats, a line at least half as long again changed the binding by 0.015 eV (3%) on average. In 11 random cases, a search twice as wide and from another seed changed none by over 0.03 eV (3%). On nine bindings in Al, Cu, Mo and W, eight of them in smaller cells, r²SCAN in VASP differed by 0.012 eV (2%) on average, and by at most 0.035 eV (9%). On 27 in Al, Nb and Ta it differed by 0.029 eV (4%) on average, and most for Fe, whose moments differed too: by 0.12 eV (14%) in Ta, and by 0.23 eV in Nb, where our DFT code found no binding. In 58 tests of r²SCAN, PBEsol and RPBE on small cells, these settings gave forces within 0.5% of those at 600 eV with the default cores.", "binding_energy_eV": {"PBEsol": 0.74, "r²SCAN": 0.73, "RPBE": 0.61}, "agreement": "All find attraction. They span 0.13 eV, or 19% of their mean size.", "by_place": {"about": "PBEsol's binding at each unlike place that it relaxed, on the relaxations' mesh, plus the finer meshes' change of the best place's binding. So the other rows can be 0.1 eV off.", "columns": ["x from the core's middle (Å)", "y", "the clean site's volume (% over the crystal's)", "nearest atoms", "binding (eV)"], "rows": [[-3.2, 1.3, 5.9, "13 Cu at 2.61–3.05 Å", 0.74], [-1.0, 1.3, 4.6, "13 Cu at 2.60–3.18 Å", 0.69], [15.7, -0.4, -0.2, "12 Cu at 2.60–2.68 Å", 0.02, "between the dislocations"], [-3.4, -0.7, -2.9, "12 Cu at 2.56–3.06 Å", -0.24]]}, "structures_in_PBEsol": {"about": "Of the main states. Atoms are given in Å from the guest, with z along the line, and at the core y normal to {111}. The crystal's nearest neighbours are 2.52 Å apart. A Löwdin charge depends on its basis, and suits only a comparison of the two places.", "clean_core": {"atoms_unlike_the_crystal's_by_common_neighbour_analysis_in_2.52_ang_of_line": {"hcp": 6, "other": 5}}, "at_the_core": {"ang_from_the_core's_middle": 3.5, "side": "away from the extra half-plane (stretched)", "clean_site's_Voronoi_volume_percent_over_the_crystal's": 5.9, "nearest_atoms": "13 Cu at 2.61–3.05 Å", "ang_off_its_site": 0.03, "host_atoms_that_moved_over_0.3_bonds": 0, "Lowdin_charge_e": -0.74, "moment_added_to_the_cell_muB": 0.0, "atoms": ["Bi 0.00 0.00 0.00", "Cu -0.10 -0.05 2.60", "Cu -0.07 -0.07 -2.61", "Cu -0.12 -2.30 1.24", "Cu -0.92 2.14 -1.23", "Cu 1.62 2.11 0.12", "Cu -0.12 -2.29 -1.35", "Cu -0.91 2.12 1.41", "Cu 2.48 -0.01 1.29", "Cu 2.49 -0.02 -1.29", "Cu -2.55 0.05 -1.28", "Cu -2.55 0.05 1.30", "Cu 1.96 -2.17 -0.07", "Cu -2.20 -2.11 -0.04", "Cu 1.45 1.98 -2.41", "Cu 1.45 1.99 2.64"]}, "in_the_perfect_crystal": {"nearest_atoms": "12 Cu at 2.61–2.66 Å", "ang_off_its_site": 0.0, "host_atoms_that_moved_over_0.3_bonds": 0, "Lowdin_charge_e": -0.75, "moment_added_to_the_cell_muB": 0.0, "atoms": ["Bi 0.00 0.00 0.00", "Cu 0.00 0.00 -2.60", "Cu 0.00 0.00 2.61", "Cu 0.77 -2.18 -1.31", "Cu -0.77 2.18 1.31", "Cu -2.31 0.00 1.32", "Cu 2.31 0.00 -1.32", "Cu 2.31 0.00 1.31", "Cu -2.31 0.00 -1.31", "Cu 0.77 -2.18 1.32", "Cu -0.77 2.18 -1.32", "Cu 1.54 2.17 0.00", "Cu -1.54 -2.17 0.00", "Cu 1.46 2.07 2.52", "Cu -1.46 -2.07 -2.52", "Cu -1.46 -2.07 2.53", "Cu 1.46 2.07 -2.53", "Cu 2.94 -2.07 0.00", "Cu -2.94 2.07 0.00"]}}, "run_times": ["PBEsol relaxation of the host alone in the dipole's cell, with a search for lower electronic states, in our DFT code (630 atoms): 127 s on one H100.", "a search of a defect's sites and shapes, with the learned potential PET-MAD, 2 runs (243 to 630 atoms): 100 to 151 s each on 16 vCPUs (AMD EPYC).", "PBEsol relaxation of the defect in the dipole's cell, with a search for lower electronic states, in our DFT code, 4 runs (630 atoms): 119 to 124 s each on one H100.", "PBEsol single point of the host alone in the dipole's cell, on a finer mesh, in our DFT code (630 atoms): 132 s on one H100.", "PBEsol single point of the defect in the dipole's cell, on a finer mesh, in our DFT code, 2 runs (630 atoms): 242 to 243 s each on one H100.", "r²SCAN single point of the defect in the dipole's cell, with a search for lower electronic states, in our DFT code (630 atoms): 183 s on one H100.", "r²SCAN single point of the host alone in the dipole's cell, with a search for lower electronic states, in our DFT code (630 atoms): 168 s on one H200.", "RPBE single point of the defect in the dipole's cell, with a search for lower electronic states, in our DFT code (630 atoms): 108 s on one H100.", "RPBE single point of the host alone in the dipole's cell, with a search for lower electronic states, in our DFT code (630 atoms): 108 s on one H200.", "PBEsol relaxation of the host alone in the perfect supercell, with a search for lower electronic states, in our DFT code (243 atoms): 452 s on 16 vCPUs (AMD EPYC).", "PBEsol relaxation of the defect in the perfect supercell, with a search for lower electronic states, in our DFT code (243 atoms): 22 s on one H100.", "PBEsol single point of the host alone in the perfect supercell, on a finer mesh, in our DFT code (243 atoms): 25 s on one H100.", "PBEsol single point of the defect in the perfect supercell, on a finer mesh, in our DFT code (243 atoms): 22 s on one H100.", "r²SCAN single point of the defect in the perfect supercell, with a search for lower electronic states, in our DFT code (243 atoms): 28 s on one H100.", "r²SCAN single point of the host alone in the perfect supercell, with a search for lower electronic states, in our DFT code (243 atoms): 711 s on 16 vCPUs (AMD EPYC).", "RPBE single point of the defect in the perfect supercell, with a search for lower electronic states, in our DFT code (243 atoms): 20 s on one H100.", "RPBE single point of the host alone in the perfect supercell, with a search for lower electronic states, in our DFT code (243 atoms): 420 s on 16 vCPUs (AMD EPYC)."]}